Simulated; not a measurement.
{"property": "segregation of a dopant, solute or vacancy to a planar fault", "host": "RuAl", "host_structure": "B2", "fault": "antiphase boundary on (1 1 2), with a shift of 1/2[1 1 -1]", "guest": "Ge on a site of Al", "series": ["Guests on sites of Al at the antiphase boundary on (1 1 2), with a shift of 1/2[1 1 -1] in B2 RuAl"], "definition": "A segregation energy is that of the cell with the guest at a site, less that with it at the reference, 11.6 Å from the fault's middle. A negative one means that the fault binds the guest. As the clean fault relaxed, its two sides moved 0.5 Å sideways from the ideal structure's.", "method": "r²SCAN, with plane waves and PAW, in a fixed periodic cell of 160 sites, in which the faults lie 24 Å apart and the guest 8.4 Å from its images. The learned potential PET-MAD, which knows no charge, relaxed 15 starts, with the guest or its neighbours pushed off each site. r²SCAN relaxed every atom, from each ideal site, keeping each start's symmetry. The plane waves faded out smoothly about a cutoff of 450 eV, with Gaussian smearing of 0.2 eV, and energies are taken to zero width. It was relaxed on 3×3×1 k-points, and its energy is on 9×7×2. The DFT code's search for lower electronic states ran on each final structure, on the coarser mesh, and included magnetic ones. PBEsol and RPBE repeated the main sites as single points on r²SCAN's structures, at 360 and 360 eV. The structures were scaled by 0.998 for PBEsol and 1.013 for RPBE, which brings the pure host to that functional's own volume. There is no spin–orbit coupling, and no vibration or temperature. Neighbours are listed out to 3.15 Å, or to 1.22 times the nearest one's distance if that is more.", "known_errors": "These segregation energies haven't been checked against measurements. Wider or longer cells, or denser k-meshes, moved the energies of ten substitutional solutes in nonmagnetic elemental metals by 0.005 eV (5%) on average, and at most by 0.02. Larger cells weren't tried in compounds. A search with three times the starts and no symmetry changed one of 13 cases drawn at random, none of them an interstitial, by over 0.01 eV. That was Ni in TiN, by 0.06, which can leave its site in several directions. A metal's expansion is an estimate, corrected by the finer mesh's stress and a guessed stiffness, and can differ by 0.05 Å from its relaxed structure's.", "segregation_energy_on_the_site_nearest_the_fault's_middle_eV": {"r2SCAN": 0.161, "PBEsol": 0.117, "RPBE": 0.067}, "agreement": "The methods agree on the sign. They span 0.094, or 82% of their mean size.", "sites": [{"height_ang": -0.69, "segregation_energy_eV": {"r2SCAN": 0.161, "PBEsol": 0.117, "RPBE": 0.067}, "r2SCAN": {"without_the_guest": {"neighbours_ang": "1 Ru at 2.486, 2 Ru at 2.511, 1 Ru at 2.580, 1 Ru at 2.591, 2 Al at 2.611, 1 Ru at 2.814, 3 Al at 2.938, 1 Al at 2.968", "bader_charge_e": 1.97}, "neighbours_ang": "1 Ru at 2.460, 2 Ru at 2.499, 1 Ru at 2.563, 2 Al at 2.588, 1 Ru at 2.606, 1 Ru at 2.703, 2 Al at 2.950, 2 Al at 3.024", "move_off_the_site_ang": 0.09, "bader_charge_e": -0.13, "segregation_on_the_coarser_mesh_eV": 0.14}}, {"height_ang": -1.89, "segregation_energy_eV": {"r2SCAN": 0.168, "PBEsol": 0.147, "RPBE": 0.113}, "r2SCAN": {"without_the_guest": {"neighbours_ang": "2 Ru at 2.516, 1 Ru at 2.557, 1 Ru at 2.589, 1 Ru at 2.594, 2 Ru at 2.650, 1 Al at 2.876, 1 Ru at 2.903, 2 Al at 2.937, 1 Al at 2.968, 2 Al at 3.023", "bader_charge_e": 2.05}, "neighbours_ang": "2 Ru at 2.490, 1 Ru at 2.533, 1 Ru at 2.563, 1 Ru at 2.574, 2 Ru at 2.640, 1 Ru at 2.881, 1 Al at 2.930, 2 Al at 2.974, 1 Al at 3.020, 2 Al at 3.054", "move_off_the_site_ang": 0.03, "bader_charge_e": 0.16, "segregation_on_the_coarser_mesh_eV": 0.156}}, {"height_ang": -3.09, "segregation_energy_eV": {"r2SCAN": 0.18}, "r2SCAN": {"without_the_guest": {"neighbours_ang": "1 Ru at 2.551, 2 Ru at 2.568, 1 Ru at 2.580, 1 Ru at 2.589, 1 Ru at 2.643, 2 Ru at 2.648, 1 Al at 2.940, 1 Al at 2.945, 2 Al at 2.952, 2 Al at 3.023", "bader_charge_e": 2.1}, "neighbours_ang": "1 Ru at 2.520, 2 Ru at 2.532, 1 Ru at 2.541, 1 Ru at 2.562, 1 Ru at 2.617, 2 Ru at 2.635, 1 Al at 2.980, 3 Al at 2.993, 2 Al at 3.067", "move_off_the_site_ang": 0.01, "bader_charge_e": 0.23, "segregation_on_the_coarser_mesh_eV": 0.178}}, {"height_ang": -10.35, "segregation_energy_eV": {"r2SCAN": -0.005}, "r2SCAN": {"without_the_guest": {"neighbours_ang": "8 Ru at 2.583, 3 Al at 2.982, 3 Al at 2.985", "bader_charge_e": 2.12}, "neighbours_ang": "8 Ru at 2.554, 3 Al at 3.024, 3 Al at 3.029", "move_off_the_site_ang": 0.0, "bader_charge_e": 0.24, "segregation_on_the_coarser_mesh_eV": -0.001}}, {"height_ang": -11.57, "role": "the reference", "stands_at_eV": 0.0, "r2SCAN": {"without_the_guest": {"neighbours_ang": "8 Ru at 2.583, 5 Al at 2.982, 1 Al at 2.985", "bader_charge_e": 2.12}, "neighbours_ang": "8 Ru at 2.554, 3 Al at 3.024, 3 Al at 3.028", "move_off_the_site_ang": 0.0, "bader_charge_e": 0.24}}], "relaxation_volume_at_the_reference_from_the_cell's_pressure_r2SCAN_ang3": 0.1, "clean_fault_r2SCAN": {"energy_mJ_per_m2": 942, "expansion_along_the_normal_ang": 0.1, "volume_for_each_site_ang3": 13.33}, "perfect_crystal_r2SCAN": {"space_group": "Pm-3m (221)", "unstrained_cell_to_which_the_indices_refer": {"a_ang": 2.983, "b_ang": 2.983, "c_ang": 2.983, "alpha": 90.0, "beta": 90.0, "gamma": 90.0}, "bulk_modulus_at_fixed_shape_and_sites_GPa": 220}, "structures_r2SCAN": {"about": "The atoms are those nearest the guest, in Å from it, with z along the fault's normal.", "cell_ang": [[8.438, 0.0, 0.0], [0.0, 10.334, 0.0], [0.0, -1.344, 24.459]], "at_a_height_of_-0.69_ang": ["Ge 0.000 0.000 0.000", "Ru 0.000 0.807 -2.324", "Ru 2.080 -0.969 -0.991", "Ru -2.080 -0.969 -0.991", "Ru 0.000 2.563 0.063", "Al 2.120 0.249 1.464", "Al -2.120 0.249 1.464", "Ru 0.000 -2.605 0.090", "Ru 0.000 1.193 2.426", "Al 2.131 1.620 -1.239", "Al -2.131 1.620 -1.239", "Al 0.000 -1.401 2.680", "Al 0.000 -1.785 -2.442", "Ru 2.119 -2.337 1.370", "Ru -2.119 -2.337 1.370", "Ru 2.110 2.844 1.351", "Ru -2.110 2.844 1.351", "Al 2.105 -0.064 -3.578", "Al -2.105 -0.064 -3.578", "Al 0.000 3.404 -2.426", "Al 4.219 -0.050 -0.037", "Al 2.107 -3.566 -1.218", "Al -2.107 -3.566 -1.218", "Ru 2.107 -0.600 3.784", "Ru -2.107 -0.600 3.784", "Al 0.000 3.784 2.651", "Ru 0.000 -3.969 2.448"], "at_the_reference": ["Ge 0.000 0.000 0.000", "Ru -2.086 -0.847 -1.204", "Ru 2.086 -0.847 -1.204", "Ru 0.000 -0.850 2.408", "Ru 0.000 0.853 -2.407", "Ru 0.000 2.555 0.001", "Ru -2.086 0.851 1.204", "Ru 0.000 -2.555 0.003", "Ru 2.086 0.851 1.204", "Al 0.000 -1.746 -2.467", "Al -2.140 -1.747 1.234", "Al 2.140 -1.747 1.234", "Al 0.000 1.749 2.471", "Al -2.139 1.752 -1.234", "Al 2.139 1.752 -1.234", "Al -2.104 -3.435 -1.216", "Al 2.104 -3.435 -1.216", "Al -2.104 3.440 1.215", "Al 0.000 3.439 -2.430", "Al 0.000 -3.437 2.434", "Al 2.104 3.440 1.215", "Al -2.104 0.006 3.648", "Al 2.104 0.006 3.648", "Al -2.105 0.002 -3.649", "Al 2.105 0.002 -3.649", "Al 4.219 0.000 0.000"]}, "run_times": ["r²SCAN relaxation of the perfect crystal, in the DFT code (2 atoms): 15 s on 8 vCPUs (AMD EPYC).", "a search of a boundary's structures on the learned potential PET-MAD (40 atoms): 31 s on 16 vCPUs (Intel Xeon).", "r²SCAN relaxation of a fault, with single points of it and of the perfect crystal, in the DFT code (40 atoms): 887 s on 16 vCPUs (AMD EPYC).", "a search of a guest's sites and forms on the learned potential PET-MAD (160 atoms): 67 s on 16 vCPUs (AMD EPYC).", "r²SCAN runs of the wide cell without a guest, in the DFT code, 2 runs (160 atoms): 278 to 373 s each on 16 vCPUs (AMD EPYC, Intel Xeon).", "r²SCAN relaxation and single point of a guest at one site, in the DFT code, 5 runs (160 atoms): 1,366 to 4,157 s each on 16 vCPUs (AMD EPYC, Intel Xeon).", "PBEsol search for the perfect crystal's volume, in the DFT code (2 atoms): 6 s on 8 vCPUs (AMD EPYC).", "PBEsol single points on r²SCAN's structures, in the DFT code, 3 runs (160 atoms): 339 to 731 s each on 16 vCPUs (AMD EPYC 9755, AMD EPYC 9R45, Intel Xeon 6975P-C).", "RPBE search for the perfect crystal's volume, in the DFT code (2 atoms): 9 s on 8 vCPUs (AMD EPYC).", "RPBE single points on r²SCAN's structures, in the DFT code, 3 runs (160 atoms): 518 to 1,687 s each on 16 vCPUs (Intel Xeon)."]}